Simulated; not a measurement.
{"property": "local vibrational modes of a defect", "host": "wurtzite AlN", "formula": "AlN", "defect": "Si on a site of Al paired with a vacancy of Al", "symbol": "Si_Al–v_Al", "charge": "-1", "space_group_of_the_host": "P6_3mc", "series": ["Local modes of Si on a site of Al paired with another defect, in wurtzite AlN", "Local modes of Si_Al–v_Al in wurtzite AlN, by charge", "Local modes of Si_Al–v_Al(-1) across hosts"], "method": "Every value is calculated by DFT, and not measured, in the plane-wave PAW program VASP 6.6.1, and is in the meta-GGA r²SCAN unless it's under another method's name. The cell has 72 sites, on the lattice of r²SCAN in our DFT code, with one mean-value k-point, a cutoff of 500 eV and the PAW files Al, N_GW_new and Si. Its charge has a uniform background, and its forces no correction for that. Each run began with a rough one in PBEsol, from neutral atoms, whose mismatch in charge can set off a BRMIX warning there. The form and spin that it starts from were the lowest at this charge in HSE06, in a search of many sites, shapes and spins in our DFT code, on an earlier build, in which this charge is stable for some Fermi levels. That leaves out states whose carrier spreads into the host's bands. Such a search misses a lower form in about 4% of cases. r²SCAN relaxed that start, and moved the light atom (Si#1) by ±0.02 Å along three axes. The other force constants began as the perfect supercell's in r²SCAN, with guessed springs for new bonds. Those that a local mode needs were then calculated, by further moves along it, until at least 95% of it lay along calculated moves. That analysis is by our own code. To compare methods, the screened hybrid HSE06 and the GGAs PBEsol and RPBE were each set to relax the defect in that cell, and to move it there along the highest of those modes, up to three (only the highest of a degenerate set), allowing for a small change in their shape. All keep that one lattice. Each method's own would change its values. There is no dispersion term, spin–orbit coupling, temperature or zero-point expansion of the lattice.", "lab_check": "For modes of heavier atoms, r²SCAN passed a check against 45 measured lines in semiconductors, with none in an oxide. It found no mode for one. Its harmonic values of the rest were 2.0% off on average and 9% at worst, and its changes between defects in one host were 8% off, with the right sign in 269 of the 270 that were over 3%. HSE06 was about 2% off, and PBEsol and RPBE 3 to 4% too low. Over both H and heavier atoms, 45 isotope shifts were 4.6% off. Most of the measured lines were read in abstracts, reviews and tables, and no mode in a gap of the host's bands was among them.", "known_error": "In 95 defects in oxides, nitrides and other crystals with wide gaps, a cell of about twice this size changed local modes by 0.5% on average and 2.6% at most, but for one that relaxed otherwise. A 2×2×2 k-mesh changed those of about 120 defects by 0.2% on average and 3% at most. Harder PAW files at 950 eV changed 115 defects' modes by 0.5% on average and 7% at most. Moving every atom changed three defects' by at most 0.2%. A mode near a band's edge can count as local in one cell and not in another, and one can be missed if it's weakly localised, above all in a gap, or if it lies mostly on a displaced neighbour. Under 1,000 cm⁻¹ HSE06's values, which come from its forces, are now and then rough. ", "definitions": "A local mode here lies outside the perfect crystal's phonon bands (over 1% above their top, or in a gap and 2.5% clear of them), and has at least 30% of its kinetic energy on the light atoms and their neighbours. The defect's other atoms may have modes of their own, which are given apart, and only where they were calculated and lie over 2% above the bands. The point group is that of the atoms within about 3 Å of the defect, to 0.05 Å. Modes that it makes degenerate are given as one, at their mean, since the cell's shape and its k-points can split them, and can lower the point group too. Wavenumbers are harmonic unless they're called anharmonic, and are for each element's commonest isotope. Whether a mode shows in infrared absorption or Raman scattering isn't calculated. A light atom's force constants and own wavenumbers are with every other atom held, along its three principal axes, and aren't lines of a spectrum. Its quartiles are those of the wavenumbers among which its kinetic energy along that axis is shared once all atoms move. Inside the host's bands these are rough, since they rest mostly on the perfect crystal's force constants, and are no sharp lines. A small v is a vacancy.", "notes": ["PBEsol has no values, as by our test it relaxed to another structure, or put the unpaired electrons elsewhere.", "RPBE has no values, as by our test it relaxed to another structure, or put the unpaired electrons elsewhere."], "structure_in_r²SCAN": {"shape": "One Si lies on a 4-fold site of Al, with 4 N at 1.68 to 1.80 Å. A 4-fold site of Al is empty, 3.10 Å from the Si.", "point_group": "C1", "atoms_Å": {"Si#1": "0.000 0.000 0.000", "N#2": "-0.157 -1.560 -0.614", "N#3": "1.468 0.877 -0.549", "N#4": "0.013 0.036 1.798", "N#5": "-1.454 0.924 -0.537", "N#6": "1.589 -4.685 -0.658"}, "largest_force_left_eV/Å": 0.006}, "electrons_in_r²SCAN": {"net_spin_μB": 1, "moments_in_the_atoms'_spheres_μB": {"N#6": 0.51}, "least_gap_within_one_spin_at_the_k_point_eV": 0.26, "energies_of_other_net_spins_above_it_unrelaxed_eV": {"3 μB": 4.68}}, "top_of_the_host's_phonon_bands_in_r²SCAN": "898 cm⁻¹, from the force constants of a perfect cell of 160 sites. Those lack the long-range field of the longest longitudinal optical waves, which may lie higher, or in a gap. Without that field a gap among the optical bands can also close, and a mode in it then isn't listed.", "local_modes": [{"r²SCAN_wavenumber_cm⁻¹": 977, "degeneracy": 1, "lies": "9% above the host's phonon bands", "motion": "It mainly stretches N#2–Si#1.", "shares_of_its_kinetic_energy": {"N#2": 0.68, "Si#1": 0.22}, "moves_for_a_longest_of_1": {"Si#1": "0.05 0.37 0.15", "N#2": "-0.23 -0.90 -0.37", "N#5": "-0.06 0.01 -0.03"}, "changes_of_bonds_with_those_moves": {"Si#1–N#2": 1.39, "Si#1–N#3": -0.16, "Si#1–N#4": -0.13}, "direction_of_Si#1's_move": "68° from the c axis", "isotopes_in_r²SCAN": [{"change": "³⁰Si in place of ²⁸Si at Si#1", "wavenumber_cm⁻¹": 970, "shift_cm⁻¹": -6.9}, {"change": "¹⁵N in place of ¹⁴N at N#2", "wavenumber_cm⁻¹": 955, "shift_cm⁻¹": -21.9}], "by_method_cm⁻¹": {"r²SCAN": 977, "HSE06": 982, "r²SCAN on a shifted 2×2×2 k-mesh": 979}, "methods'_range_as_%_of_their_mean": 0.5}], "light_atoms_in_r²SCAN": [{"atom": "Si#1", "neighbours_Å": {"N#2": 1.683, "N#3": 1.796, "N#4": 1.798, "N#5": 1.805}, "principal_axes": [{"axis": "0.19 0.91 0.38", "force_constant_eV/Å²": 41.3, "own_wavenumber_cm⁻¹": 634, "quartiles_cm⁻¹": [340, 520, 830]}, {"axis": "0.61 0.19 -0.77", "force_constant_eV/Å²": 28.4, "own_wavenumber_cm⁻¹": 525, "quartiles_cm⁻¹": [300, 450, 680]}, {"axis": "0.77 -0.38 0.52", "force_constant_eV/Å²": 26.4, "own_wavenumber_cm⁻¹": 506, "quartiles_cm⁻¹": [290, 440, 610]}]}], "bonds_by_method_Å": {"Si#1–N#2": {"r²SCAN": 1.683, "HSE06": 1.683, "r²SCAN on a shifted 2×2×2 k-mesh": 1.683}}, "host_crystal": {"primitive_cell_Å": ["3.1071 0.0000 0.0000", "-1.5536 2.6908 0.0000", "0.0000 0.0000 4.9789"], "supercell_matrices": {"72 sites": [[-3, -1, -1], [3, 1, -1], [0, -3, 1]]}}, "run_times": ["r²SCAN relaxation, force constants and local modes, in VASP, in the small cell (71 atoms): 1,387 s on 16 vCPUs (AMD EPYC).", "HSE06 relaxation and displacements, in VASP, in the small cell (71 atoms): 827 s on 32 vCPUs (Intel Xeon).", "PBEsol relaxation and displacements, in VASP, in the small cell (71 atoms): 528 s on 16 vCPUs (AMD EPYC).", "RPBE relaxation and displacements, in VASP, in the small cell (71 atoms): 723 s on 16 vCPUs (AMD EPYC).", "r²SCAN relaxation and displacements, in VASP, in the small cell, on a 2×2×2 k-mesh (71 atoms): 1,733 s on 16 vCPUs (AMD EPYC).", "r²SCAN single point at another spin, in VASP, in the small cell (71 atoms): 156 s on 16 vCPUs (AMD EPYC)."]}